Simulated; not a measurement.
{"formula": "LaMgCuP2", "space_group": "P3m1", "property": "surface energy and band edges", "of": {"face": "(0 0 0 1)", "terminations": ["Cu, with P at 0.70 Å beneath it as cut", "Mg, with P at 0.86 Å beneath it as cut"]}, "method": {"name": "r²SCAN on a slab", "program": "dft"}, "notes": ["The slab's two sides differ, so its energy and stress are their means, and any pair of numbers is in the order of the terminations.", "The slab is bare and stoichiometric. A learned potential (PET-OMat) chose its cut."], "caution": "Some of these results are doubtful; see the notes after them.", "values": {"mean_surface_energy_J_per_m2": null, "ionisation_energy_eV": null, "electron_affinity_eV": null}, "structure": {"cell": {"a": 4.147, "c": 6.924}, "sites": [["La", "1a", 0, 0, 0], ["Mg", "1b", "1/3", "2/3", 0.4027], ["Cu", "1c", "2/3", "1/3", 0.6588], ["P", "1b", "1/3", "2/3", 0.7597], ["P", "1c", "2/3", "1/3", 0.2787]], "relaxed_in": "r²SCAN", "starting_structure": "a guess, made by putting other elements into another crystal's structure, and relaxing or resizing it with learned potentials", "slab": {"atoms": 15, "thickness_A": 20.8, "surface_cell": {"a": 4.15, "b": 4.15, "gamma": 120.0}}}, "ground_state": {"method": "r²SCAN", "program": "dft", "energy_above_hull_meV_per_atom": 0, "magnetic_order": "none"}, "notes_on_the_results": {"notes": ["As cut, the slab seems to have an electric field inside, from a polar cut or from charge that passes between its sides, and it wasn't relaxed. Another termination of this face needn't have one. Such a field tilts a slab's levels, and makes its energy depend on its thickness. So its figures are unreliable, and none is given as a value.", "The cut breaks 6.7 Cu–P (2.63 Å) and 6.7 Mg–P (2.47 Å) bonds per nm², besides 20.1 Mg–Cu (2.98 Å) contacts, for the two new faces together.", "The remaining notes are on the crystal's structure and ground state.", "At its size, the gap in r²SCAN is typically 20 to 40% too narrow, by our tests, and can be under half the real one."], "on_the_method": {"known_error": "None applies, since it gives no value."}}, "run_times": {"this_property": ["The learned potential PET-OMat, first guess at the structure, which DFT may not use (5 atoms): 8 s on 4 vCPUs (Intel Xeon).", "The learned potential PET-OMat, screening and relaxations of candidate slabs, 6 runs (at most 128 atoms): from 27 s (1 face) to 1.9 min (12 faces) on 16 vCPUs (AMD EPYC), summing to 5.6 min.", "r²SCAN single point, 12 runs: from 12 s (30 atoms, 20 k-points, cell with vacuum) to 7.5 min (90 atoms, 28 k-points, cell with vacuum) on 16 vCPUs, summing to 19 min.", "r²SCAN single point, 12 runs: from 7 s (5 atoms, 245 k-points) to 2.7 min (5 atoms, 2,128 k-points) on 4 vCPUs (Intel Xeon), summing to 8.4 min.", "r²SCAN relaxation in a fixed cell, 2 runs (16 k-points, cell with vacuum, 5 steps): 36 s (30 atoms) and 54 s (45 atoms) on 16 vCPUs (Intel Xeon).", "r²SCAN single point with band energies (45 atoms, 20 k-points, bands at 20 k-points, cell with vacuum): 87 s on 16 vCPUs (Intel Xeon).", "r²SCAN single point with band energies, 2 runs (5 atoms, bands at 1 k-point): 6 s (196 k-points) and 6 s (240 k-points) on 4 vCPUs (Intel Xeon).", "HSE06 single point with band energies (5 atoms, 196 k-points, bands at 1 k-point): 14 s on 16 vCPUs (AMD EPYC).", "HSE06 single point (30 atoms, 9 k-points, cell with vacuum): 67 s on 16 vCPUs (Intel Xeon).", "Together these used 8.3 vCPU-hours.", "These runs were for 7 cuts of its faces together."]}}